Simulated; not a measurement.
{"series": "The size of an interstitial vanadium in crystals with a gap, at the charge +1", "what_changes": "the host", "about": "These values are gathered from the members' own records, and the series may have further members that aren't given here. A pair of members is compared in the methods that have both. The methods disagree on it if two put it in opposite orders, each by more than any stated margin, and it's otherwise too close to tell if one is within that margin. Signs are counted likewise. A percentage is null where the mean size is within the margin. Agreement between methods doesn't show that they're right.", "quantities": [{"quantity": "the relaxation volume with the Fermi level tied to the conduction band's edge, in Å³", "methods_and_checks": ["Plane-wave PAW DFT, from supercells' stresses, with each method on its own lattice. Against measurements, and as a share of their mean size, HSE06 missed the volumes of 12 dopants in Si, Ge, GaAs and diamond by 20% on average, the pressure shifts of 16 levels in Si, Ge, GaAs and InP by 19%, and the traceless dipoles of 6 defects in Si and diamond by 26%, with every clear sign right. Most of those levels' shifts are largely the band's own. No other host was checked, and so no oxide or nitride."], "members": [{"member": "SiGe ordered as zinc blende", "HSE06": 7.1, "DD-r²SCAN": 7.0, "r²SCAN": 6.4}, {"member": "germanium", "note": "This volume may depend on the supercell."}, {"member": "silicon", "HSE06": 4.5, "DD-r²SCAN": 4.1, "r²SCAN": 3.4}]}]}